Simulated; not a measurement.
{"series": "Vacancies, alone or with a guest, diffusing along the coincidence interface of Pnma NiSi(010) with two sheets of graphene", "what_changes": "the moving element", "about": "These values are gathered from the members' own records, and the series may have further members that aren't given here. A pair of members is compared in the methods that have both. The methods disagree on it if two put it in opposite orders, each by more than any stated margin, and it's otherwise too close to tell if one is within that margin. Signs are counted likewise. A percentage is null where the mean size is within the margin. Agreement between methods doesn't show that they're right.", "quantities": [{"quantity": "migration barrier in the easiest direction, in eV", "methods_and_checks": ["r²SCAN+rVV10 forms and saddles in the DFT code, from a learned potential's search, with the other methods as single points on those structures, scaled to their own lattices. They're at 0 K, with one defect in a small periodic cell. Each migration barrier counts from the lowest state in its own cell, so an interface that binds the mover can have a higher one than the crystal and still carry more. A migration barrier leaves out the cost of forming the defect. Antisites weren't sought beside a guest, while one of the host's own defects stands for any small group that was found with that atom less or more. Guests weren't tried inside the liner or cap. This sort missed its lab check, of activation energies along wires' interfaces. Differences between liners or caps were off by 0.39 eV, or 128% of their measured size. Real liners and caps are often amorphous, and ours are crystals."], "members": [{"member": "the Si vacancy", "note": "For the Si vacancy, at the interface: in this narrow cell it can travel through its periodic image, by a closed row of displaced atoms or by leaving a part of itself behind, which is no lone defect's route. Such forms, and the hops whose proposed paths do so, were set aside. ", "r²SCAN+rVV10": 1.16, "rev-vdW-DF2": 1.21, "RPBE+D4": 1.44}, {"member": "S in place of Ni, with one Ni vacancy", "note": "For S in place of Ni, with one Ni vacancy, at the interface: its route along [100] passes a form with an atom on another element's site, and such routes weren't sought systematically. For S in place of Ni, with one Ni vacancy, at the interface: its highest hop along [100] moves 3 atoms at once, by 6.7 Å in all, in a cell only 7.5 Å wide, so its barrier may depend on that width. At the interface a lone Ni vacancy's lowest route passes through antisites in r²SCAN+rVV10. Those weren't sought systematically beside the guest, so the guest's barrier may be too high, and its values don't compare with that vacancy's.", "r²SCAN+rVV10": 1.85, "rev-vdW-DF2": 1.76, "RPBE+D4": 1.79}, {"member": "S in place of Si, with one Si vacancy", "note": "For S in place of Si, with one Si vacancy, at the interface: its route along [100] passes a form with an atom on another element's site, and such routes weren't sought systematically. For S in place of Si, with one Si vacancy, at the interface: in RPBE+D4, the program warns that its dispersion energy at its highest point along [100] may not compare with other structures'.", "r²SCAN+rVV10": 2.11, "rev-vdW-DF2": 2.04, "RPBE+D4": 2.0}, {"member": "Cl in place of Ni, with one Ni vacancy", "note": "For Cl in place of Ni, with one Ni vacancy, at the interface: its route along [100] passes a form with an atom on another element's site, and such routes weren't sought systematically. At the interface a lone Ni vacancy's lowest route passes through antisites in r²SCAN+rVV10. Those weren't sought systematically beside the guest, so the guest's barrier may be too high, and its values don't compare with that vacancy's.", "r²SCAN+rVV10": 1.74, "rev-vdW-DF2": 1.53, "RPBE+D4": 1.68}, {"member": "the Ni vacancy", "note": "For the Ni vacancy, at the interface: in this narrow cell it can travel through its periodic image, by a closed row of displaced atoms or by leaving a part of itself behind, which is no lone defect's route. Such forms, and the hops whose proposed paths do so, were set aside. ", "r²SCAN+rVV10": 1.23, "rev-vdW-DF2": 1.22, "RPBE+D4": 1.21}], "agreement": {"margin": 0.05, "all methods": {"on_each_member's_sign": {"agree": 5, "disagree": 0}, "on_each_pair's_order": {"agree": 9, "disagree": 1}}, "rev-vdW-DF2 against r²SCAN+rVV10": {"on_each_member's_sign": {"agree": 5, "disagree": 0}, "on_each_pair's_order": {"agree": 9, "disagree": 0, "too_close_to_tell": 1}, "mean_difference": -0.066, "mean_absolute_difference_as_percent_of_the_mean_size": 5.3, "mean_absolute_difference_in_changes_between_members_as_percent_of_their_mean_size": 23.8}, "RPBE+D4 against r²SCAN+rVV10": {"on_each_member's_sign": {"agree": 5, "disagree": 0}, "on_each_pair's_order": {"agree": 9, "disagree": 1}, "mean_difference": 0.006, "mean_absolute_difference_as_percent_of_the_mean_size": 6.6, "mean_absolute_difference_in_changes_between_members_as_percent_of_their_mean_size": 32.5}}}, {"quantity": "segregation energy of the lowest state, in eV (negative where it's bound)", "methods_and_checks": ["r²SCAN+rVV10 forms and saddles in the DFT code, from a learned potential's search, with the other methods as single points on those structures, scaled to their own lattices. They're at 0 K, with one defect in a small periodic cell. Each migration barrier counts from the lowest state in its own cell, so an interface that binds the mover can have a higher one than the crystal and still carry more. A migration barrier leaves out the cost of forming the defect. Antisites weren't sought beside a guest, while one of the host's own defects stands for any small group that was found with that atom less or more. Guests weren't tried inside the liner or cap. This sort missed its lab check, of activation energies along wires' interfaces. Differences between liners or caps were off by 0.39 eV, or 128% of their measured size. Real liners and caps are often amorphous, and ours are crystals. "], "members": [{"member": "the Si vacancy", "note": "For the Si vacancy, at the interface: in this narrow cell it can travel through its periodic image, by a closed row of displaced atoms or by leaving a part of itself behind, which is no lone defect's route. Such forms, and the hops whose proposed paths do so, were set aside. For the Si vacancy, in the perfect crystal: in RPBE+D4, the program warns that its dispersion energy at its lowest form may not compare with other structures'. For the Si vacancy, in the perfect crystal: in RPBE+D4, the program warns that its dispersion energy at its highest point in any direction may not compare with other structures'.", "r²SCAN+rVV10": -1.12, "rev-vdW-DF2": -1.2, "RPBE+D4": -1.42}, {"member": "S in place of Ni, with one Ni vacancy", "note": "For S in place of Ni, with one Ni vacancy, at the interface: its route along [100] passes a form with an atom on another element's site, and such routes weren't sought systematically. For S in place of Ni, with one Ni vacancy, at the interface: its highest hop along [100] moves 3 atoms at once, by 6.7 Å in all, in a cell only 7.5 Å wide, so its barrier may depend on that width. For S in place of Ni, with one Ni vacancy, in the perfect crystal: in RPBE+D4, the program warns that its dispersion energy at its highest point in any direction may not compare with other structures'. At the interface a lone Ni vacancy's lowest route passes through antisites in r²SCAN+rVV10. Those weren't sought systematically beside the guest, so the guest's barrier may be too high, and its values don't compare with that vacancy's.", "r²SCAN+rVV10": -4.69, "rev-vdW-DF2": -4.22, "RPBE+D4": -4.85}, {"member": "S in place of Si, with one Si vacancy", "note": "For S in place of Si, with one Si vacancy, at the interface: its route along [100] passes a form with an atom on another element's site, and such routes weren't sought systematically. For S in place of Si, with one Si vacancy, at the interface: in RPBE+D4, the program warns that its dispersion energy at its highest point along [100] may not compare with other structures'. For S in place of Si, with one Si vacancy, in the perfect crystal: in RPBE+D4, the program warns that its dispersion energy at its lowest form may not compare with other structures'. For S in place of Si, with one Si vacancy, in the perfect crystal: in RPBE+D4, the program warns that its dispersion energy at its highest point in any direction may not compare with other structures'.", "r²SCAN+rVV10": -2.81, "rev-vdW-DF2": -2.69, "RPBE+D4": -2.78}, {"member": "Cl in place of Ni, with one Ni vacancy", "note": "For Cl in place of Ni, with one Ni vacancy, at the interface: its route along [100] passes a form with an atom on another element's site, and such routes weren't sought systematically. For Cl in place of Ni, with one Ni vacancy, in the perfect crystal: in RPBE+D4, the program warns that its dispersion energy at its highest point in any direction may not compare with other structures'. At the interface a lone Ni vacancy's lowest route passes through antisites in r²SCAN+rVV10. Those weren't sought systematically beside the guest, so the guest's barrier may be too high, and its values don't compare with that vacancy's.", "r²SCAN+rVV10": -5.76, "rev-vdW-DF2": -5.14, "RPBE+D4": -5.98}, {"member": "the Ni vacancy", "note": "For the Ni vacancy, at the interface: in this narrow cell it can travel through its periodic image, by a closed row of displaced atoms or by leaving a part of itself behind, which is no lone defect's route. Such forms, and the hops whose proposed paths do so, were set aside. ", "r²SCAN+rVV10": -1.46, "rev-vdW-DF2": -1.34, "RPBE+D4": -1.57}], "agreement": {"margin": 0.05, "all methods": {"on_each_member's_sign": {"agree": 5, "disagree": 0}, "on_each_pair's_order": {"agree": 10, "disagree": 0}}, "rev-vdW-DF2 against r²SCAN+rVV10": {"on_each_member's_sign": {"agree": 5, "disagree": 0}, "on_each_pair's_order": {"agree": 10, "disagree": 0}, "mean_difference": 0.25, "mean_absolute_difference_as_percent_of_the_mean_size": 8.9, "mean_absolute_difference_in_changes_between_members_as_percent_of_their_mean_size": 14.0}, "RPBE+D4 against r²SCAN+rVV10": {"on_each_member's_sign": {"agree": 5, "disagree": 0}, "on_each_pair's_order": {"agree": 10, "disagree": 0}, "mean_difference": -0.152, "mean_absolute_difference_as_percent_of_the_mean_size": 5.2, "mean_absolute_difference_in_changes_between_members_as_percent_of_their_mean_size": 6.2}}}, {"quantity": "migration barrier in the easiest direction less the perfect crystal's, in eV", "methods_and_checks": ["r²SCAN+rVV10 forms and saddles in the DFT code, from a learned potential's search, with the other methods as single points on those structures, scaled to their own lattices. They're at 0 K, with one defect in a small periodic cell. Each migration barrier counts from the lowest state in its own cell, so an interface that binds the mover can have a higher one than the crystal and still carry more. A migration barrier leaves out the cost of forming the defect. Antisites weren't sought beside a guest, while one of the host's own defects stands for any small group that was found with that atom less or more. Guests weren't tried inside the liner or cap. This sort missed its lab check, of activation energies along wires' interfaces. Differences between liners or caps were off by 0.39 eV, or 128% of their measured size. Real liners and caps are often amorphous, and ours are crystals."], "members": [{"member": "the Si vacancy", "note": "For the Si vacancy, at the interface: in this narrow cell it can travel through its periodic image, by a closed row of displaced atoms or by leaving a part of itself behind, which is no lone defect's route. Such forms, and the hops whose proposed paths do so, were set aside. For the Si vacancy, in the perfect crystal: in RPBE+D4, the program warns that its dispersion energy at its lowest form may not compare with other structures'. For the Si vacancy, in the perfect crystal: in RPBE+D4, the program warns that its dispersion energy at its highest point in any direction may not compare with other structures'.", "r²SCAN+rVV10": 0.19, "rev-vdW-DF2": 0.28, "RPBE+D4": 0.49}, {"member": "S in place of Ni, with one Ni vacancy", "note": "For S in place of Ni, with one Ni vacancy, at the interface: its route along [100] passes a form with an atom on another element's site, and such routes weren't sought systematically. For S in place of Ni, with one Ni vacancy, at the interface: its highest hop along [100] moves 3 atoms at once, by 6.7 Å in all, in a cell only 7.5 Å wide, so its barrier may depend on that width. For S in place of Ni, with one Ni vacancy, in the perfect crystal: in RPBE+D4, the program warns that its dispersion energy at its highest point in any direction may not compare with other structures'. At the interface a lone Ni vacancy's lowest route passes through antisites in r²SCAN+rVV10. Those weren't sought systematically beside the guest, so the guest's barrier may be too high, and its values don't compare with that vacancy's.", "r²SCAN+rVV10": -0.3, "rev-vdW-DF2": -0.19, "RPBE+D4": -0.06}, {"member": "S in place of Si, with one Si vacancy", "note": "For S in place of Si, with one Si vacancy, at the interface: its route along [100] passes a form with an atom on another element's site, and such routes weren't sought systematically. For S in place of Si, with one Si vacancy, at the interface: in RPBE+D4, the program warns that its dispersion energy at its highest point along [100] may not compare with other structures'. For S in place of Si, with one Si vacancy, in the perfect crystal: in RPBE+D4, the program warns that its dispersion energy at its lowest form may not compare with other structures'. For S in place of Si, with one Si vacancy, in the perfect crystal: in RPBE+D4, the program warns that its dispersion energy at its highest point in any direction may not compare with other structures'.", "r²SCAN+rVV10": 0.6, "rev-vdW-DF2": 0.6, "RPBE+D4": 0.25}, {"member": "Cl in place of Ni, with one Ni vacancy", "note": "For Cl in place of Ni, with one Ni vacancy, at the interface: its route along [100] passes a form with an atom on another element's site, and such routes weren't sought systematically. For Cl in place of Ni, with one Ni vacancy, in the perfect crystal: in RPBE+D4, the program warns that its dispersion energy at its highest point in any direction may not compare with other structures'. At the interface a lone Ni vacancy's lowest route passes through antisites in r²SCAN+rVV10. Those weren't sought systematically beside the guest, so the guest's barrier may be too high, and its values don't compare with that vacancy's.", "r²SCAN+rVV10": -0.57, "rev-vdW-DF2": -0.58}, {"member": "the Ni vacancy", "note": "For the Ni vacancy, at the interface: in this narrow cell it can travel through its periodic image, by a closed row of displaced atoms or by leaving a part of itself behind, which is no lone defect's route. Such forms, and the hops whose proposed paths do so, were set aside. ", "r²SCAN+rVV10": -0.91, "rev-vdW-DF2": -0.69, "RPBE+D4": -0.71}]}, {"quantity": "activation energy of that mover's dilute flux in the easiest direction less the perfect crystal's, in eV (with the segregation energy counted)", "methods_and_checks": ["r²SCAN+rVV10 forms and saddles in the DFT code, from a learned potential's search, with the other methods as single points on those structures, scaled to their own lattices. They're at 0 K, with one defect in a small periodic cell. Each migration barrier counts from the lowest state in its own cell, so an interface that binds the mover can have a higher one than the crystal and still carry more. A migration barrier leaves out the cost of forming the defect. Antisites weren't sought beside a guest, while one of the host's own defects stands for any small group that was found with that atom less or more. Guests weren't tried inside the liner or cap. This sort missed its lab check, of activation energies along wires' interfaces. Differences between liners or caps were off by 0.39 eV, or 128% of their measured size. Real liners and caps are often amorphous, and ours are crystals. "], "members": [{"member": "the Si vacancy", "note": "For the Si vacancy, at the interface: in this narrow cell it can travel through its periodic image, by a closed row of displaced atoms or by leaving a part of itself behind, which is no lone defect's route. Such forms, and the hops whose proposed paths do so, were set aside. For the Si vacancy, in the perfect crystal: in RPBE+D4, the program warns that its dispersion energy at its lowest form may not compare with other structures'. For the Si vacancy, in the perfect crystal: in RPBE+D4, the program warns that its dispersion energy at its highest point in any direction may not compare with other structures'.", "r²SCAN+rVV10": -0.93, "rev-vdW-DF2": -0.92, "RPBE+D4": -0.93}, {"member": "S in place of Ni, with one Ni vacancy", "note": "For S in place of Ni, with one Ni vacancy, at the interface: its route along [100] passes a form with an atom on another element's site, and such routes weren't sought systematically. For S in place of Ni, with one Ni vacancy, at the interface: its highest hop along [100] moves 3 atoms at once, by 6.7 Å in all, in a cell only 7.5 Å wide, so its barrier may depend on that width. For S in place of Ni, with one Ni vacancy, in the perfect crystal: in RPBE+D4, the program warns that its dispersion energy at its highest point in any direction may not compare with other structures'. At the interface a lone Ni vacancy's lowest route passes through antisites in r²SCAN+rVV10. Those weren't sought systematically beside the guest, so the guest's barrier may be too high, and its values don't compare with that vacancy's.", "r²SCAN+rVV10": -4.99, "rev-vdW-DF2": -4.41, "RPBE+D4": -4.9}, {"member": "S in place of Si, with one Si vacancy", "note": "For S in place of Si, with one Si vacancy, at the interface: its route along [100] passes a form with an atom on another element's site, and such routes weren't sought systematically. For S in place of Si, with one Si vacancy, at the interface: in RPBE+D4, the program warns that its dispersion energy at its highest point along [100] may not compare with other structures'. For S in place of Si, with one Si vacancy, in the perfect crystal: in RPBE+D4, the program warns that its dispersion energy at its lowest form may not compare with other structures'. For S in place of Si, with one Si vacancy, in the perfect crystal: in RPBE+D4, the program warns that its dispersion energy at its highest point in any direction may not compare with other structures'.", "r²SCAN+rVV10": -2.21, "rev-vdW-DF2": -2.09, "RPBE+D4": -2.53}, {"member": "Cl in place of Ni, with one Ni vacancy", "note": "For Cl in place of Ni, with one Ni vacancy, at the interface: its route along [100] passes a form with an atom on another element's site, and such routes weren't sought systematically. For Cl in place of Ni, with one Ni vacancy, in the perfect crystal: in RPBE+D4, the program warns that its dispersion energy at its highest point in any direction may not compare with other structures'. At the interface a lone Ni vacancy's lowest route passes through antisites in r²SCAN+rVV10. Those weren't sought systematically beside the guest, so the guest's barrier may be too high, and its values don't compare with that vacancy's.", "r²SCAN+rVV10": -6.33, "rev-vdW-DF2": -5.72, "RPBE+D4": -6.31}, {"member": "the Ni vacancy", "note": "For the Ni vacancy, at the interface: in this narrow cell it can travel through its periodic image, by a closed row of displaced atoms or by leaving a part of itself behind, which is no lone defect's route. Such forms, and the hops whose proposed paths do so, were set aside. ", "r²SCAN+rVV10": -2.37, "rev-vdW-DF2": -2.04, "RPBE+D4": -2.27}], "agreement": {"margin": 0.05, "all methods": {"on_each_member's_sign": {"agree": 5, "disagree": 0}, "on_each_pair's_order": {"agree": 9, "disagree": 1}}, "rev-vdW-DF2 against r²SCAN+rVV10": {"on_each_member's_sign": {"agree": 5, "disagree": 0}, "on_each_pair's_order": {"agree": 9, "disagree": 0, "too_close_to_tell": 1}, "mean_absolute_difference_as_percent_of_the_mean_size": 9.8, "mean_absolute_difference_in_changes_between_members_as_percent_of_their_mean_size": 12.2}, "RPBE+D4 against r²SCAN+rVV10": {"on_each_member's_sign": {"agree": 5, "disagree": 0}, "on_each_pair's_order": {"agree": 9, "disagree": 1}, "mean_difference": -0.022, "mean_absolute_difference_as_percent_of_the_mean_size": 3.1, "mean_absolute_difference_in_changes_between_members_as_percent_of_their_mean_size": 6.8}}}]}